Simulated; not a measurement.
{"material": "F-43m GaSb(110) on P-4m2 Ga₂AsP(112) [zincblende (110)]", "family": "junctions of semiconductors and insulators", "design": {"substrate": "Ga2AsP", "film": "GaSb", "fit": 1}, "method": "One abrupt interface between two stoichiometric slabs in vacuum, at 0 K, with the film strained to the substrate. Indices are on the axes of each space group's standard setting. Each crystal was relaxed beforehand in r²SCAN+rVV10 in VASP. The learned potential PET-MAD ranked its faces and endings, and with D3 chose the arrangement, and but for magnetic metals and some other magnets set the film's thinning and inner displacements and each slab's far face, which DFT holds as they are. r²SCAN+rVV10 in our DFT code (PAW, 480 eV, dipole correction) relaxed up to 6 Å on each side of the interface, and the same atoms of each slab alone, for up to three pairs of endings. The values are those of the pair with the highest work of separation less the cost of its two cuts, which is the potential's less what the bare slabs gain in DFT. Band edges are those of the unstrained bulk crystals in HSE06, plus any spin–orbit shift from r²SCAN in VASP, lined up by the atoms' potentials in each slab's middle, and followed to the interface along any field there.", "check_against_measurements": {"summary": "The valence offsets were compared with published measurements on 103 pairs, whatever face was measured, and the conduction offsets on 40, many of them derived from measured gaps. They were 0.91 and 0.93 eV off (root mean square). Half of the valence offsets were within 0.38 eV, but 19 missed by over 1 eV, and the worst by 3.9 eV. Sorted afterwards, those with a face that is said to be made neutral by a partly filled plane, or with a warning of a field, did no better than predicting no change, and those with a gap of over 6 eV were about 1.2 eV off. The work and the dipole are unchecked. About a fifth of the library was added after this comparison: most of its magnets, ordered alloys and semimetals, every crystal of over 24 atoms, and those with Pr, Nd or a noble gas.", "properties": {"valence offset": {"bar": "missed, with a mean error in a change of 0.92 eV, against a bar of 0.35 and 1.76 for predicting no change", "least_change_taken_as_resolved": "0.95 eV"}, "conduction offset": {"bar": "missed, with a mean error in a change of 0.70 eV, against a bar of 0.35 and 1.42 for predicting no change", "least_change_taken_as_resolved": "0.95 eV"}}}, "known_limit": "Our DFT code often warns that a k-mesh, which is shifted off Γ, lacks the crystal's symmetry. For 107 bulk crystals with that warning, the HSE06 gaps were within 0.1 eV of VASP's. Its effect on the slabs is untested.", "warnings": ["Ga₂AsP is a small ordered cell, which stands for a crystal whose mixed atoms are usually disordered. Its gap and band edges may differ from a random one's by a few tenths of an eV.", "Nothing tests how far the two crystals would react in time, or whether this interface could be grown. Other faces, endings or oxygen contents can give very different values."], "substrate": {"formula": "Ga2AsP", "space_group": "P-4m2", "lattice_lengths_A": [3.912, 3.912, 5.561], "face": "(112)", "cells_in_the_ending": 1, "outer_planes_before_relaxing": "Ga₂AsP, Ga₂AsP at 2.0 Å", "on_the_relaxed_bare_face": "each element's outermost atom lies at a depth of 0.0 Å for As, 0.1 Å for P and 0.7 Å for Ga", "hse06_gap_eV": 1.76, "r2scan_rvv10_gap_without_spin_orbit_coupling_eV": 1.45, "spin_orbit_coupling_included": true, "bare_ionisation_energy_eV": 5.39, "bare_electron_affinity_eV": 3.63}, "film": {"formula": "GaSb", "space_group": "F-43m", "lattice_lengths_A": [6.11, 6.11, 6.11], "face": "(110)", "cells_in_the_ending": 1, "outer_planes_before_relaxing": "GaSb, GaSb at 2.2 Å", "on_the_relaxed_bare_face": "each element's outermost atom lies at a depth of 0.0 Å for Sb and 0.7 Å for Ga", "note": "The lattice lengths are the unstrained crystal's, and the bare levels the strained film's.", "hse06_gap_eV": 0.61, "r2scan_rvv10_gap_without_spin_orbit_coupling_eV": 0.49, "spin_orbit_coupling_included": true, "bare_ionisation_energy_eV": 4.7, "bare_electron_affinity_eV": 4.08}, "fit": "3 cells of GaSb(110) on 2 of Ga₂AsP(112), with [1-1-2] along [11-1], in 86.8 Å² and 162 atoms; the film is strained by +4.8% and +4.6% in the plane and −2.1% along its normal", "values": {"valence_offset_eV": 0.42, "conduction_offset_eV": -0.72, "work_of_separation_J_per_m2": 0.75, "shortest_distance_across_A": 2.41, "interface_dipole_eV": -0.27, "alignment": "straddling (type I), with the lower conduction edge in GaSb and the higher valence edge in GaSb"}, "standard_errors": {}, "definitions": {"valence_offset_eV": "The film's valence edge less the substrate's.", "conduction_offset_eV": "The film's conduction edge less the substrate's.", "work_of_separation_J_per_m2": "The energy to part the interface into two relaxed slabs, with the film still strained.", "shortest_distance_across_A": "The shortest distance between an atom of the substrate and one of the film.", "interface_dipole_eV": "How far joining raises the film's levels against the substrate's, from where a common vacuum level puts them."}, "search": ["the learned potential PET-MAD, with D3's dispersion, relaxed 32 placings, and has a work of separation of 0.71 J/m² for this one", "Ga₂AsP ends, before relaxing and in one cell of its face, in Ga₂AsP, Ga₂AsP at 2.0 Å", "GaSb ends, before relaxing and in one cell of its face, in GaSb, GaSb at 2.2 Å", "Ga₂AsP's indices are on its ordered cell's axes, and its (112) is the (110) face of its parent zincblende"], "other_endings": [], "bonding": "shortest distance across 2.41 Å (Ga–P, the film's atom first); contacts within 1.17 times their covalent radii and 0.7 Å of both atoms' shortest: Ga–P 1.2 per nm² at 2.41 Å, Ga–Ga 2.3 per nm² at 2.47–2.84 Å, Sb–As 1.2 per nm² at 2.64 Å, Sb–Ga 2.3 per nm² at 2.68–2.70 Å, Ga–As 1.2 per nm² at 2.74 Å", "structure": {"cell_A": [[0.0, 7.845, 0.0], [-11.065, 0.0, 0.0], [0.0, 0.0, 60.48]], "symbols": "Ga As P Ga Ga As P Ga Ga As P Ga Ga As P Ga Ga As P Ga Ga As P Ga Ga As P Ga Ga As P Ga Ga As P Ga Ga As P Ga Ga As P Ga Ga As P Ga Ga As P Ga Ga As P Ga Ga As P Ga Ga As P Ga Ga As P Ga Ga As P Ga Ga As P Ga Ga As P Ga Ga As P Ga Ga As P Ga Ga As P Ga Ga As P Ga Ga Sb Ga Sb Ga Sb Ga Sb Ga Sb Ga Sb Ga Sb Ga Sb Ga Sb Ga Sb Ga Sb Ga Sb Ga Sb Ga Sb Ga Sb Ga Sb Ga Sb Ga Sb Ga Sb Ga Sb Ga Sb Ga Sb Ga Sb Ga Sb Ga Sb Ga Sb Ga Sb Ga Sb Ga Sb Ga Sb Ga Sb Ga Sb Ga Sb", "substrate_atoms": 96, "positions_from_the_learned_potential_A": [[-3.71, 3.82, 8.27], [-2.58, 5.83, 7.59], [-2.62, 1.84, 7.71], [-3.8, 7.78, 8.3], [-1.37, 1.84, 9.73], [-5.54, 3.85, 9.82], [-5.54, 7.76, 9.86], [-1.41, 5.85, 9.77], [-4.12, 7.74, 11.78], [-2.74, 1.89, 11.78], [-2.75, 5.8, 11.77], [-4.15, 3.88, 11.83], [-1.38, 5.77, 13.71], [-5.53, 7.76, 13.75], [-5.53, 3.84, 13.75], [-1.38, 1.92, 13.78], [-4.15, 3.82, 15.68], [-2.77, 5.81, 15.71], [-2.77, 1.89, 15.71], [-4.15, 7.81, 15.74], [-1.38, 1.87, 17.64], [-5.53, 3.86, 17.67], [-5.53, 7.78, 17.67], [-1.38, 5.86, 17.71], [-4.15, 7.76, 19.6], [-2.77, 1.91, 19.63], [-2.77, 5.83, 19.63], [-4.15, 3.91, 19.67], [-1.38, 5.81, 21.56], [-5.53, 7.8, 21.59], [-5.53, 3.88, 21.59], [-1.38, 1.96, 21.63], [-4.15, 3.86, 23.52], [-2.77, 5.85, 23.55], [-2.77, 1.93, 23.55], [-4.15, 0.0, 23.59], [-1.42, 1.91, 25.47], [-5.54, 3.89, 25.53], [-5.47, 7.8, 25.55], [-1.4, 5.88, 25.56], [-4.08, 7.74, 27.52], [-2.84, 1.97, 27.48], [-2.75, 5.8, 27.55], [-4.25, 3.98, 27.59], [-1.21, 5.6, 29.36], [-5.61, 7.81, 29.43], [-5.67, 4.01, 29.53], [-0.94, 1.98, 28.9], [-9.24, 3.82, 8.27], [-8.11, 5.83, 7.59], [-8.15, 1.84, 7.71], [-9.33, 7.78, 8.3], [-6.9, 1.84, 9.73], [-0.01, 3.85, 9.82], [-0.0, 7.76, 9.86], [-6.94, 5.85, 9.77], [-9.65, 7.74, 11.78], [-8.27, 1.89, 11.78], [-8.28, 5.8, 11.77], [-9.68, 3.88, 11.83], [-6.92, 5.77, 13.71], [-11.07, 7.76, 13.75], [-0.0, 3.84, 13.75], [-6.92, 1.92, 13.78], [-9.68, 3.82, 15.68], [-8.3, 5.81, 15.71], [-8.3, 1.89, 15.71], [-9.68, 7.81, 15.74], [-6.92, 1.87, 17.64], [-0.0, 3.86, 17.67], [-11.07, 7.78, 17.67], [-6.92, 5.86, 17.71], [-9.68, 7.76, 19.6], [-8.3, 1.91, 19.63], [-8.3, 5.83, 19.63], [-9.68, 3.91, 19.67], [-6.92, 5.81, 21.56], [-11.07, 7.8, 21.59], [-0.0, 3.88, 21.59], [-6.92, 1.96, 21.63], [-9.68, 3.86, 23.52], [-8.3, 5.85, 23.55], [-8.3, 1.93, 23.55], [-9.68, 0.0, 23.59], [-6.88, 1.86, 25.47], [-0.02, 3.88, 25.46], [-0.03, 7.83, 25.54], [-6.89, 5.92, 25.52], [-9.73, 7.8, 27.5], [-8.25, 1.9, 27.44], [-8.32, 5.9, 27.37], [-9.56, 3.92, 27.31], [-7.2, 5.89, 29.41], [-11.04, 7.73, 29.65], [-10.69, 3.85, 29.29], [-6.98, 2.02, 29.52], [-4.02, 4.71, 52.15], [-1.45, 4.43, 52.89], [-0.6, 5.63, 50.66], [-1.55, 0.35, 50.58], [-0.58, 1.73, 48.48], [-1.52, 4.32, 48.48], [-0.59, 5.65, 46.36], [-8.91, 5.61, 46.36], [-0.59, 1.73, 44.25], [-1.54, 4.3, 44.25], [-0.59, 5.65, 42.14], [-8.91, 5.61, 42.14], [-0.59, 1.73, 40.02], [-1.54, 4.3, 40.02], [-0.59, 5.65, 37.91], [-8.91, 5.61, 37.91], [-0.57, 1.72, 35.8], [-1.54, 4.3, 35.81], [-0.69, 5.62, 33.65], [-9.01, 5.5, 33.68], [-0.23, 1.83, 31.59], [-1.84, 4.28, 31.61], [-7.71, 7.32, 52.15], [-5.13, 7.05, 52.89], [-4.29, 0.4, 50.66], [-5.24, 2.97, 50.58], [-4.27, 4.35, 48.48], [-5.21, 6.93, 48.48], [-4.28, 0.42, 46.36], [-1.54, 0.38, 46.36], [-4.28, 4.34, 44.25], [-5.22, 6.92, 44.25], [-4.28, 0.42, 42.14], [-1.54, 0.38, 42.14], [-4.28, 4.34, 40.02], [-5.22, 6.92, 40.02], [-4.28, 0.42, 37.91], [-1.54, 0.38, 37.91], [-4.26, 4.38, 35.82], [-5.21, 6.95, 35.76], [-4.11, 0.58, 33.76], [-1.42, 0.41, 33.62], [-4.5, 4.43, 31.6], [-5.28, 6.98, 31.92], [-0.33, 2.09, 52.15], [-8.82, 1.82, 52.89], [-7.98, 3.02, 50.66], [-8.93, 5.58, 50.58], [-7.96, 6.96, 48.48], [-8.9, 1.7, 48.48], [-7.96, 3.03, 46.36], [-5.22, 3.0, 46.36], [-7.96, 6.96, 44.25], [-8.91, 1.69, 44.25], [-7.96, 3.03, 42.14], [-5.22, 3.0, 42.14], [-7.96, 6.96, 40.02], [-8.91, 1.69, 40.02], [-7.96, 3.03, 37.91], [-5.22, 3.0, 37.91], [-7.99, 6.92, 35.75], [-8.91, 1.66, 35.82], [-7.93, 3.0, 33.75], [-5.24, 3.05, 33.74], [-8.02, 6.74, 31.58], [-8.59, 1.56, 31.64]], "relaxed_positions_A": [[-3.71, 3.82, 8.27], [-2.58, 5.83, 7.59], [-2.62, 1.84, 7.71], [-3.8, 7.78, 8.3], [-1.37, 1.84, 9.73], [-5.54, 3.85, 9.82], [-5.54, 7.76, 9.86], [-1.41, 5.85, 9.77], [-4.12, 7.74, 11.78], [-2.74, 1.89, 11.78], [-2.75, 5.8, 11.77], [-4.15, 3.88, 11.83], [-1.38, 5.77, 13.71], [-5.53, 7.76, 13.75], [-5.53, 3.84, 13.75], [-1.38, 1.92, 13.78], [-4.15, 3.82, 15.68], [-2.77, 5.81, 15.71], [-2.77, 1.89, 15.71], [-4.15, 7.81, 15.74], [-1.38, 1.87, 17.64], [-5.53, 3.86, 17.67], [-5.53, 7.78, 17.67], [-1.38, 5.86, 17.71], [-4.15, 7.76, 19.6], [-2.77, 1.91, 19.63], [-2.77, 5.83, 19.63], [-4.15, 3.91, 19.67], [-1.38, 5.81, 21.56], [-5.53, 7.8, 21.59], [-5.53, 3.88, 21.59], [-1.38, 1.96, 21.63], [-4.15, 3.86, 23.52], [-2.77, 5.85, 23.55], [-2.77, 1.93, 23.55], [-4.15, 0.0, 23.59], [-1.42, 1.91, 25.47], [-5.54, 3.9, 25.53], [-5.46, 7.81, 25.55], [-1.4, 5.88, 25.57], [-4.08, 7.74, 27.53], [-2.84, 1.98, 27.49], [-2.75, 5.81, 27.55], [-4.25, 3.99, 27.6], [-1.22, 5.6, 29.37], [-5.61, 7.81, 29.44], [-5.68, 4.01, 29.54], [-0.93, 2.03, 28.9], [-9.24, 3.82, 8.27], [-8.11, 5.83, 7.59], [-8.15, 1.84, 7.71], [-9.33, 7.78, 8.3], [-6.9, 1.84, 9.73], [-0.01, 3.85, 9.82], [-0.0, 7.76, 9.86], [-6.94, 5.85, 9.77], [-9.65, 7.74, 11.78], [-8.27, 1.89, 11.78], [-8.28, 5.8, 11.77], [-9.68, 3.88, 11.83], [-6.92, 5.77, 13.71], [-11.07, 7.76, 13.75], [0.0, 3.84, 13.75], [-6.92, 1.92, 13.78], [-9.68, 3.82, 15.68], [-8.3, 5.81, 15.71], [-8.3, 1.89, 15.71], [-9.68, 7.81, 15.74], [-6.92, 1.87, 17.64], [0.0, 3.86, 17.67], [-11.07, 7.78, 17.67], [-6.92, 5.86, 17.71], [-9.68, 7.76, 19.6], [-8.3, 1.91, 19.63], [-8.3, 5.83, 19.63], [-9.68, 3.91, 19.67], [-6.92, 5.81, 21.56], [-11.07, 7.8, 21.59], [0.0, 3.88, 21.59], [-6.92, 1.96, 21.63], [-9.68, 3.86, 23.52], [-8.3, 5.85, 23.55], [-8.3, 1.93, 23.55], [-9.68, 0.0, 23.59], [-6.87, 1.86, 25.46], [-0.02, 3.88, 25.46], [-0.03, 7.83, 25.54], [-6.88, 5.93, 25.52], [-9.74, 7.82, 27.5], [-8.23, 1.9, 27.44], [-8.34, 5.91, 27.37], [-9.56, 3.91, 27.31], [-7.21, 5.9, 29.42], [-11.05, 7.75, 29.67], [-10.67, 3.89, 29.3], [-6.98, 2.03, 29.54], [-4.01, 4.7, 52.15], [-1.43, 4.42, 52.89], [-0.59, 5.63, 50.66], [-1.54, 0.34, 50.59], [-0.57, 1.72, 48.48], [-1.51, 4.31, 48.49], [-0.58, 5.64, 46.36], [-8.9, 5.6, 46.37], [-0.58, 1.72, 44.25], [-1.52, 4.3, 44.25], [-0.58, 5.64, 42.14], [-8.9, 5.6, 42.14], [-0.58, 1.72, 40.02], [-1.52, 4.3, 40.02], [-0.58, 5.64, 37.91], [-8.9, 5.6, 37.91], [-0.56, 1.71, 35.8], [-1.54, 4.28, 35.82], [-0.68, 5.59, 33.68], [-9.01, 5.49, 33.7], [-0.2, 1.8, 31.64], [-1.85, 4.28, 31.61], [-7.7, 7.31, 52.15], [-5.12, 7.04, 52.89], [-4.28, 0.4, 50.66], [-5.23, 2.96, 50.59], [-4.26, 4.34, 48.48], [-5.2, 6.92, 48.49], [-4.27, 0.41, 46.36], [-1.52, 0.37, 46.37], [-4.27, 4.33, 44.25], [-5.21, 6.91, 44.25], [-4.27, 0.41, 42.14], [-1.52, 0.37, 42.14], [-4.27, 4.33, 40.02], [-5.21, 6.91, 40.02], [-4.27, 0.41, 37.91], [-1.52, 0.37, 37.91], [-4.25, 4.38, 35.82], [-5.21, 6.95, 35.76], [-4.12, 0.6, 33.77], [-1.42, 0.38, 33.63], [-4.52, 4.41, 31.6], [-5.27, 6.98, 31.93], [-0.32, 2.08, 52.15], [-8.81, 1.81, 52.89], [-7.96, 3.01, 50.66], [-8.92, 5.57, 50.59], [-7.95, 6.95, 48.48], [-8.89, 1.69, 48.49], [-7.95, 3.03, 46.36], [-5.21, 2.99, 46.37], [-7.95, 6.95, 44.25], [-8.9, 1.68, 44.25], [-7.95, 3.03, 42.14], [-5.21, 2.99, 42.14], [-7.95, 6.95, 40.02], [-8.9, 1.68, 40.02], [-7.95, 3.03, 37.91], [-5.21, 2.99, 37.91], [-7.99, 6.91, 35.76], [-8.91, 1.65, 35.84], [-7.93, 2.99, 33.79], [-5.25, 3.05, 33.76], [-8.03, 6.73, 31.6], [-8.58, 1.56, 31.67]], "largest_force_eV_per_A": 0.064}, "run_times": ["structure search with the learned potential PET-MAD and D3 (162 atoms): 303 s on 16 vCPUs (AMD EPYC).", "r²SCAN+rVV10 potentials and edges of a bulk crystal in our DFT code, 2 runs (2 to 4 atoms): 4 to 7 s each on 16 vCPUs (AMD EPYC, Intel Xeon).", "HSE06 band edges of a bulk crystal in our DFT code, 2 runs (2 to 4 atoms): 6 to 8 s each on 16 vCPUs (AMD EPYC).", "r²SCAN+rVV10 relaxation of a slab in our DFT code, 3 runs (66 to 162 atoms): 69 to 252 s each on 16 vCPUs (AMD EPYC, Intel Xeon).", "r²SCAN+rVV10 single point of a slab in our DFT code, 3 runs (66 to 162 atoms): 59 to 243 s each on 16 vCPUs (AMD EPYC)."]}